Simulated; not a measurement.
{"formula": "Fr3Cu3Sb2", "space_group": "R-3m", "property": "orbital make-up of the electronic states", "method": {"name": "r²SCAN+rVV10, with Löwdin's projections of the states", "program": "our DFT code", "known_error": "In our tests on 61 crystals, our DFT code and VASP agreed within 0.05 eV on a centre and 1 point on a share nine times in ten, but another choice of orbitals often changes a share by 10 to 60% of itself, and typically moves a centre by 0.1 eV, or by 0.3 for an early metal's d and 0.7 for a metal's p."}, "notes": ["Our DFT code projects the states on free atoms' orbitals, made orthogonal by Löwdin's method, and our own script averages over energy, so counts and shares are approximate.", "A shell's centre is the mean energy of the middle 80% of its filled states, over all its element's atoms, and its marks are the means around their 10% and 90% points. Its count includes its share of the bonds, so a formally empty shell has one too.", "Energies are from the valence-band top, and states are counted down to −12 eV, or −17 for Sb 5s and Sb 5p. A shell may have gaps between its marks, so its centre is a mean and needn't be a level. Weight in a distant band can pull a mark far out, and the centre too.", "The shares of the highest filled and the lowest empty state are means over any states that are degenerate with them. Those within 0.3 eV can differ, since a flatter band nearby can outweigh that state.", "These states are calculated without spin–orbit coupling, which would split Sb 5p.", "The remaining notes are on the crystal's structure and ground state.", "Nearly all the compounds of Fr from which the hull is built are copies of like elements' compounds, so a missing competing phase is likelier than usual.", "The gap in r²SCAN+rVV10 is typically 20 to 30% too narrow, by our tests."], "caution": "Some of these results are doubtful; see the notes after them.", "structure": {"cell": {"a": 6.64, "c": 22.201}, "sites": [["Fr", "3a", 0, 0, 0], ["Fr", "6c", 0, 0, 0.4133], ["Cu", "9d", 0.5, 0, 0.5], ["Sb", "6c", 0, 0, 0.2389]], "relaxed_in": "r²SCAN+rVV10", "starting_structure": "a guess, made by putting other elements into a known structure and scaling its cell"}, "values": {"filled_shells": {"Cu 3d": {"electrons_per_atom": 9.9, "centre_eV": -1.72, "lower_mark_eV": -2.5, "upper_mark_eV": -1.1}, "Sb 5s": {"electrons_per_atom": 1.7, "centre_eV": -8.59, "lower_mark_eV": -9.5, "upper_mark_eV": -5.1}, "Sb 5p": {"electrons_per_atom": 4.4, "centre_eV": -1.57, "lower_mark_eV": -3.3, "upper_mark_eV": -0.3}}, "shares_within_0.3_eV_of_the_valence_band_top_percent": {"Sb 5p": 65, "Cu 3d": 25, "the rest": 9}, "shares_within_0.3_eV_of_the_conduction_band_bottom_percent": {"Sb 5p": 4, "Cu 3d": 1, "Sb 5s": 1, "the rest": 95}, "shares_of_the_highest_filled_state_percent": {"Sb 5p": 73, "Cu 3d": 23, "the rest": 4}, "shares_of_the_lowest_empty_state_percent": {"Sb 5p": 4, "Cu 3d": 1, "the rest": 94}}, "ground_state": {"method": "r²SCAN+rVV10", "program": "our DFT code", "energy_above_hull_meV_per_atom": 112, "magnetic_order": "none"}, "notes_on_the_results": {"notes": ["The rest of the states lies in shells that aren't named, such as most elements' outer s, or in no orbital, as between the atoms. At the conduction-band bottom it is so large that the named shells are a poor description. Most metals' empty p shells aren't projected on, so their neighbours' counts and shares take in part of that weight.", "The remaining notes are on the crystal's structure and ground state.", "The crystal's relaxation moved far from the starting structure."]}, "run_times": {"this_property": ["Our DFT code, r²SCAN+rVV10 single point with density of states (8 atoms, 5×5×5 k-mesh, 10×10×10 k-mesh for the density of states): 48 s on 16 vCPUs (Intel Xeon)."]}}